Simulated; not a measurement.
{"material": "amorphous Si₅₅Y₂₃Sr₂₂ oxynitride with 35% N", "family": "silicate, aluminate and oxynitride glasses", "design": {"Al": 0, "Mg": 0, "Sr": 22, "La": 0, "Y": 23, "Sc": 0, "Ta": 0, "Ti": 0, "nitrogen": 35}, "nominal_atomic_percent": {"Si": 22.75, "Y": 9.52, "Sr": 9.1, "O": 38.11, "N": 20.52}, "method": "One small cell of this glass, which a learned potential quenched from the melt. r²SCAN in the DFT code relaxed the atoms without spin, in a cell whose volume the potential had set, and HSE06 was run on the result. A gap lies between a cell's highest filled and lowest empty levels at Γ, so tail and defect states count. The formation energy is from the elements' crystals and O₂ and N₂ molecules, with no correction. The quench is many orders of magnitude faster than any real melt's, and the glass has no hydrogen or pores, so a deposited film may be denser or lighter. This composition may crystallise, unmix or lose nitrogen when it is really melted.", "check_against_measurements": "None of these values has been checked against measurements.", "atoms_in_the_cell": {"N": 16, "O": 31, "Si": 18, "Sr": 7, "Y": 8}, "shows_crystalline_order": false, "formation_energy_ev_per_atom": -2.59, "r2scan_gap_ev": 3.485, "hse06_gap_ev": 4.354, "relaxation": {"converged": true, "steps": 7, "energy_change_ev": -0.123, "largest_force_left_ev_per_angstrom": 0.038}, "structure_from_the_learned_potential": {"cubic_cell_side_angstrom": 10.376, "positions_angstrom": {"N": [[6.639, 2.524, 8.911], [2.496, 0.61, 8.033], [2.077, 10.37, 2.004], [8.003, 4.138, 0.476], [4.326, 5.71, 2.954], [8.266, 5.83, 2.861], [6.962, 4.993, 5.129], [7.813, 3.068, 3.191], [0.151, 3.009, 7.478], [8.845, 0.782, 8.479], [0.414, 8.985, 8.195], [5.594, 8.348, 8.383], [7.906, 2.626, 6.345], [2.363, 7.405, 1.732], [1.093, 1.81, 10.312], [9.636, 4.522, 5.219]], "O": [[4.45, 9.074, 1.308], [2.901, 8.201, 7.686], [8.838, 1.347, 1.22], [6.909, 7.007, 0.73], [2.266, 9.092, 10.063], [7.207, 0.38, 3.209], [5.593, 2.641, 4.863], [6.472, 0.329, 7.325], [2.41, 2.689, 2.345], [5.321, 4.302, 0.35], [9.0, 7.17, 4.985], [8.756, 8.376, 2.136], [6.402, 8.707, 5.67], [3.504, 1.604, 0.105], [8.147, 8.605, 7.764], [1.598, 5.857, 3.742], [2.146, 3.197, 5.771], [2.683, 3.278, 8.387], [3.914, 6.436, 9.32], [2.425, 10.325, 4.846], [8.685, 4.826, 7.946], [6.332, 1.992, 1.202], [10.17, 4.307, 2.066], [9.889, 6.84, 0.16], [6.496, 7.9, 3.249], [1.585, 5.451, 7.259], [0.482, 1.299, 3.949], [9.596, 10.095, 6.058], [3.41, 7.724, 4.377], [0.419, 8.965, 3.638], [4.604, 6.278, 6.809]], "Si": [[8.53, 4.287, 2.105], [6.595, 9.031, 7.251], [9.381, 9.744, 7.651], [2.962, 6.653, 3.205], [7.546, 7.281, 2.204], [7.486, 1.594, 7.737], [7.094, 3.27, 4.867], [9.191, 3.827, 6.723], [2.395, 1.837, 9.185], [2.842, 8.968, 1.25], [8.485, 5.655, 4.676], [1.358, 10.311, 3.606], [2.024, 9.422, 8.44], [7.629, 1.611, 2.256], [2.19, 1.567, 1.224], [4.328, 7.328, 8.019], [6.553, 3.291, 0.049], [1.601, 3.859, 7.188]], "Sr": [[4.854, 9.925, 3.945], [5.421, 0.156, 9.868], [9.988, 9.757, 0.391], [4.696, 3.342, 2.674], [1.226, 7.421, 5.764], [5.008, 3.843, 7.151], [1.546, 6.54, 9.361]], "Y": [[4.796, 6.448, 0.893], [0.102, 6.829, 2.295], [8.49, 9.228, 4.297], [5.436, 6.656, 4.802], [8.204, 6.32, 9.415], [1.057, 1.133, 6.217], [0.939, 3.604, 3.816], [9.495, 2.648, 9.734]]}}, "structure_relaxed_by_dft": {"cubic_cell_side_angstrom": 10.376, "positions_angstrom": {"N": [[6.661, 2.558, 8.905], [2.529, 0.587, 8.029], [2.086, 10.364, 1.998], [8.032, 4.118, 0.477], [4.337, 5.728, 2.942], [8.252, 5.833, 2.86], [6.954, 4.989, 5.145], [7.802, 3.076, 3.189], [0.178, 2.982, 7.477], [8.821, 0.78, 8.481], [0.403, 9.035, 8.165], [5.525, 8.412, 8.372], [7.921, 2.638, 6.352], [2.354, 7.393, 1.726], [1.106, 1.799, 10.309], [9.661, 4.528, 5.217]], "O": [[4.435, 9.052, 1.257], [2.854, 8.17, 7.675], [8.829, 1.318, 1.229], [6.914, 7.026, 0.74], [2.229, 9.069, 10.054], [7.158, 0.4, 3.208], [5.602, 2.645, 4.885], [6.445, 0.362, 7.338], [2.457, 2.679, 2.345], [5.351, 4.342, 0.337], [8.989, 7.174, 4.971], [8.763, 8.364, 2.141], [6.402, 8.741, 5.67], [3.521, 1.57, 0.096], [8.11, 8.635, 7.757], [1.613, 5.866, 3.749], [2.171, 3.174, 5.779], [2.707, 3.259, 8.397], [3.894, 6.454, 9.316], [2.417, 10.311, 4.828], [8.75, 4.804, 7.961], [6.329, 2.019, 1.197], [10.178, 4.336, 2.095], [9.88, 6.814, 0.167], [6.502, 7.926, 3.25], [1.617, 5.425, 7.258], [0.499, 1.312, 3.949], [9.545, 10.122, 6.04], [3.409, 7.744, 4.364], [0.403, 8.976, 3.625], [4.619, 6.286, 6.807]], "Si": [[8.532, 4.293, 2.12], [6.561, 9.066, 7.253], [9.35, 9.752, 7.63], [2.97, 6.663, 3.207], [7.542, 7.284, 2.211], [7.479, 1.61, 7.727], [7.105, 3.27, 4.879], [9.222, 3.81, 6.72], [2.417, 1.81, 9.177], [2.825, 8.951, 1.227], [8.479, 5.65, 4.685], [1.345, 10.311, 3.597], [2.022, 9.41, 8.434], [7.614, 1.614, 2.254], [2.22, 1.564, 1.217], [4.305, 7.328, 8.01], [6.555, 3.305, 0.044], [1.625, 3.838, 7.188]], "Sr": [[4.818, 9.931, 4.013], [5.473, 0.144, 9.899], [10.003, 9.768, 0.396], [4.744, 3.382, 2.686], [1.199, 7.395, 5.776], [5.003, 3.832, 7.121], [1.537, 6.495, 9.372]], "Y": [[4.787, 6.507, 0.888], [0.085, 6.808, 2.327], [8.449, 9.236, 4.29], [5.446, 6.675, 4.792], [8.194, 6.185, 9.489], [1.06, 1.103, 6.213], [0.965, 3.602, 3.82], [9.492, 2.627, 9.702]]}}, "run_times": ["a learned potential's quench at 7 K/ps in LAMMPS, 4 melts to a run, 4 runs (399 to 401 atoms): 4,186 to 4,285 s each on 4 vCPUs (AMD EPYC).", "a learned potential's quench of 6 small cells in LAMMPS (80 atoms): 208 s on 4 vCPUs (AMD EPYC).", "r²SCAN relaxation, 6 runs (77 to 82 atoms): 27 to 45 s each on 16 vCPUs (AMD EPYC, Intel Xeon).", "r²SCAN single point, 6 runs (77 to 82 atoms): 6 to 14 s each on 16 vCPUs (AMD EPYC, Intel Xeon).", "HSE06 single point, 6 runs (77 to 82 atoms): 18 to 24 s each on 16 vCPUs (AMD EPYC, Intel Xeon)."]}